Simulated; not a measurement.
{"series": "Adsorption of the fluorocarbons on Si(111), with one H on each top Si atom", "what_changes": "the carbon frame", "about": "These values are gathered from the members' own records, and the series may have further members that aren't given here. A pair of members is compared in the methods that have both. The methods disagree on it if two put it in opposite orders, each by more than any stated margin, and it's otherwise too close to tell if one is within that margin. Signs are counted likewise. A percentage is null where the mean size is within the margin. Agreement between methods doesn't show that they're right.", "quantities": [{"quantity": "adsorption energy, in eV", "methods_and_checks": ["Plane-wave PAW DFT, with one adsorbate in a periodic slab's cell. A learned potential proposed the poses, r²SCAN+rVV10 relaxed the best, and the other functionals took its lowest structure, which they relaxed again on metals and left as it was elsewhere, so another form may be lower in them. Each value is for the lowest structure found in which the adsorbate stays whole, counted from the clean slab and the free adsorbate, and is negative for binding. A member that reacted in every start, or in effect in its lowest structure, is missing. Reactions weren't searched for and no barrier was calculated, so a member with no remark on a lower product may be only metastable too. Members can also differ in their cell, as each one's coverage shows, and unlike surfaces in their slab's thickness and in how fully they're ended."], "members": [{"member": "CF4", "note": "0.9 per nm²; no bond to the surface; its class is unchecked against measurements", "r²SCAN+rVV10": -0.13, "rev-vdW-DF2": -0.11, "RPBE-D3": -0.09, "HSE06-D3": -0.11, "ωB97M-V": -0.14}, {"member": "C4F6", "note": "0.9 per nm²; no bond to the surface; its class is unchecked against measurements", "r²SCAN+rVV10": -0.3, "rev-vdW-DF2": -0.28, "RPBE-D3": -0.23, "HSE06-D3": -0.3, "ωB97M-V": -0.33}, {"member": "C4F8", "note": "0.9 per nm²; no bond to the surface; its class is unchecked against measurements", "r²SCAN+rVV10": -0.23, "rev-vdW-DF2": -0.22, "RPBE-D3": -0.18, "HSE06-D3": -0.22, "ωB97M-V": -0.27}], "agreement": {"margin": 0.05, "all methods": {"on_each_member's_sign": {"agree": 3, "disagree": 0}, "on_each_pair's_order": {"agree": 2, "disagree": 0, "too_close_to_tell": 1}}, "rev-vdW-DF2 against r²SCAN+rVV10": {"on_each_member's_sign": {"agree": 3, "disagree": 0}, "on_each_pair's_order": {"agree": 3, "disagree": 0}, "mean_difference": 0.0167, "mean_absolute_difference_as_percent_of_the_mean_size": 7.6, "mean_absolute_difference_in_changes_between_members_as_percent_of_their_mean_size": 5.9}, "RPBE-D3 against r²SCAN+rVV10": {"on_each_member's_sign": {"agree": 3, "disagree": 0}, "on_each_pair's_order": {"agree": 2, "disagree": 0, "too_close_to_tell": 1}, "mean_difference": 0.0533, "mean_absolute_difference_as_percent_of_the_mean_size": 24.2, "mean_absolute_difference_in_changes_between_members_as_percent_of_their_mean_size": 17.6}, "HSE06-D3 against r²SCAN+rVV10": {"on_each_member's_sign": {"agree": 3, "disagree": 0}, "on_each_pair's_order": {"agree": 3, "disagree": 0}, "mean_difference": 0.01, "mean_absolute_difference_as_percent_of_the_mean_size": 4.5, "mean_absolute_difference_in_changes_between_members_as_percent_of_their_mean_size": 11.8}, "ωB97M-V against r²SCAN+rVV10": {"on_each_member's_sign": {"agree": 3, "disagree": 0}, "on_each_pair's_order": {"agree": 3, "disagree": 0}, "mean_difference": -0.0267, "mean_absolute_difference_as_percent_of_the_mean_size": 12.1, "mean_absolute_difference_in_changes_between_members_as_percent_of_their_mean_size": 17.6}}}]}